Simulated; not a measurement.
{"property": "local vibrational modes of a defect", "host": "zinc-blende ZnSe", "formula": "ZnSe", "defect": "an interstitial H paired with an interstitial H", "symbol": "H_i–H_i", "charge": "0", "space_group_of_the_host": "F-43m", "series": ["Local modes of an interstitial H paired with another defect, in zinc-blende ZnSe", "Local modes of H_i–H_i in zinc-blende ZnSe, by charge", "Local modes of H_i–H_i(0) across hosts"], "method": "Every value is calculated by DFT, and not measured, in the plane-wave PAW program VASP 6.6.1, and is in the meta-GGA r²SCAN unless it's under another method's name. The cell has 64 sites, on the lattice of r²SCAN in our DFT code, with a shifted 2×2×2 k-mesh, a cutoff of 500 eV and the PAW files H_GW, Se_GW and Zn_GW. Each run began with a rough one in PBEsol. The form and spin that it starts from were the lowest at this charge in HSE06, in a search of many sites, shapes and spins in our DFT code, on an earlier build, in which this charge is stable for some Fermi levels. That leaves out states whose carrier spreads into the host's bands. Such a search misses a lower form in about 4% of cases. r²SCAN relaxed that start, and moved each light atom (H#2 and H#1) by ±0.02 Å along three axes. The other force constants began as the perfect supercell's in r²SCAN, with guessed springs for new bonds. Those that a local mode needs were then calculated, by further moves along it, until at least 95% of it lay along calculated moves. That analysis is by our own code. To compare methods, r²SCAN, the screened hybrid HSE06 and the GGAs PBEsol and RPBE were each set to relax the defect in a cell of 64 sites with one k-point, and to move it there along the highest of those modes, up to three (only the highest of a degenerate set), allowing for a small change in their shape. All keep that one lattice. Each method's own would change its values. A stretch's anharmonic levels solve Schrödinger's equation on r²SCAN's curve along that mode alone. That leaves out its coupling to bends, rotation and the neighbours' own motion, which matters most for H between two atoms or in a strong hydrogen bond. There is no dispersion term, spin–orbit coupling, temperature or zero-point expansion of the lattice.", "lab_check": "For modes of H, r²SCAN passed a check against 43 measured lines, mostly stretches, in Si, Ge, III–V and II–VI compounds and oxides. Taking the anharmonic fundamental where one is given, it was 3.3% off on average and 12% at worst, and its changes between defects in one host were 15% off, with the right sign in all 61 that were over 3%. Ten of those stretches have only a harmonic value, which was 5% too high on average. With the same anharmonic shifts, HSE06 was about 4% off (mostly too high), PBEsol 6% (mostly too low) and RPBE 3%. Over both H and heavier atoms, 45 isotope shifts were 4.6% off. Most of the measured lines were read in abstracts, reviews and tables, and no mode in a gap of the host's bands was among them.", "known_error": "No larger cell was tried in this host. In silicon, a cell of this size with this k-mesh mostly gave wavenumbers up to 3% lower than one of 216 sites, and another structure for H beside Pt or Ag. Harder PAW files at 950 eV changed 115 defects' modes by 0.5% on average and 7% at most. Moving every atom changed three defects' by at most 0.2%. A mode near a band's edge can count as local in one cell and not in another, and one can be missed if it's weakly localised, above all in a gap, or if it lies mostly on a displaced neighbour. Under 1,000 cm⁻¹ HSE06's values, which come from its forces, are now and then rough. ", "definitions": "A local mode here lies outside the perfect crystal's phonon bands (over 1% above their top, or in a gap and 2.5% clear of them), and has at least 30% of its kinetic energy on the light atoms and their neighbours. The defect's other atoms may have modes of their own, which are given apart, and only where they were calculated and lie over 2% above the bands. The point group is that of the atoms within about 3 Å of the defect, to 0.05 Å. Modes that it makes degenerate are given as one, at their mean, since the cell's shape and its k-points can split them, and can lower the point group too. Wavenumbers are harmonic unless they're called anharmonic, and are for each element's commonest isotope. Whether a mode shows in infrared absorption or Raman scattering isn't calculated. A light atom's force constants and own wavenumbers are with every other atom held, along its three principal axes, and aren't lines of a spectrum. Its quartiles are those of the wavenumbers among which its kinetic energy along that axis is shared once all atoms move. Inside the host's bands these are rough, since they rest mostly on the perfect crystal's force constants, and are no sharp lines. A small v is a vacancy.", "structure_in_r²SCAN": {"shape": "One H lies between the sites, with 1 H at 0.74 Å, 4 Zn at 2.30 to 2.74 Å and 1 Se at 2.49 Å. One H lies between the sites, with 1 H at 0.74 Å, 4 Zn at 2.30 to 2.74 Å and 1 Se at 2.49 Å. Those two atoms are 0.74 Å apart.", "point_group": "D2d", "atoms_Å": {"H#1": "0.000 0.000 0.000", "H#2": "-0.024 0.744 0.001"}, "largest_force_left_eV/Å": 0.01}, "electrons_in_r²SCAN": {"net_spin_μB": 0, "least_gap_within_one_spin_at_the_k_point_eV": 2.95, "energies_of_other_net_spins_above_it_unrelaxed_with_64_sites_and_one_k_point_eV": {"2 μB": 2.85}}, "top_of_the_host's_phonon_bands_in_r²SCAN": "248 cm⁻¹, from the force constants of a perfect cell of 216 sites. Those lack the long-range field of the longest longitudinal optical waves, which may lie higher, or in a gap. Without that field a gap among the optical bands can also close, and a mode in it then isn't listed.", "local_modes": [{"r²SCAN_wavenumber_cm⁻¹": 4244, "degeneracy": 1, "lies": "1609% above the host's phonon bands", "motion": "It mainly stretches H#1–H#2.", "shares_of_its_kinetic_energy": {"H#1": 0.5, "H#2": 0.5}, "moves_for_a_longest_of_1": {"H#1": "0.03 -1.00 0.00", "H#2": "-0.03 1.00 0.00"}, "changes_of_bonds_with_those_moves": {"H#1–H#2": 2.0}, "direction_of_H#2's_move": "2° from a ⟨100⟩ direction", "isotopes_in_r²SCAN": [{"change": "D in place of H at H#2 and H#1", "wavenumber_cm⁻¹": 3002, "shift_cm⁻¹": -1241.9, "ratio_of_H's_to_D's": 1.414}], "anharmonic_in_r²SCAN": {"fundamental_cm⁻¹": 3975, "change_from_the_harmonic_%": -6.3, "first_overtone_cm⁻¹": 7672, "fundamental_with_D_cm⁻¹": 2869, "ratio_of_H's_to_D's": 1.386, "change_in_H#2–H#1_in_Å_and_energy_in_eV": ["-0.320 4.232", "-0.160 0.633", "0.000 0.000", "0.160 0.305", "0.320 0.901", "0.479 1.530", "0.639 2.101"]}, "by_method_with_64_sites_and_one_k_point_cm⁻¹": {"r²SCAN": 4260, "HSE06": 4251, "PBEsol": 3932, "RPBE": 4168}, "methods'_range_as_%_of_their_mean": 7.9}, {"r²SCAN_wavenumber_cm⁻¹": 667, "degeneracy": 2, "split_in_this_cell_into_cm⁻¹": [671, 664], "lies": "169% above the host's phonon bands", "motion": "The H₂ molecule mainly rattles as a whole.", "shares_of_its_kinetic_energy": {"H#1": 0.49, "H#2": 0.49}, "isotopes_in_r²SCAN": [{"change": "D in place of H at H#2 and H#1", "wavenumber_cm⁻¹": 475, "shift_cm⁻¹": -192.7, "ratio_of_H's_to_D's": 1.406}], "by_method_with_64_sites_and_one_k_point_cm⁻¹": {"r²SCAN": 672, "HSE06": 690, "PBEsol": 643, "RPBE": 666}, "methods'_range_as_%_of_their_mean": 7.0}, {"r²SCAN_wavenumber_cm⁻¹": 600, "degeneracy": 1, "lies": "141% above the host's phonon bands", "motion": "The H₂ molecule mainly rattles as a whole.", "shares_of_its_kinetic_energy": {"H#1": 0.49, "H#2": 0.49}, "moves_for_a_longest_of_1": {"H#1": "-0.03 -1.00 0.00", "H#2": "-0.03 -1.00 0.00"}, "direction_of_H#2's_move": "2° from a ⟨100⟩ direction", "isotopes_in_r²SCAN": [{"change": "D in place of H at H#2 and H#1", "wavenumber_cm⁻¹": 428, "shift_cm⁻¹": -171.8, "ratio_of_H's_to_D's": 1.401}], "by_method_with_64_sites_and_one_k_point_cm⁻¹": {"r²SCAN": 607, "HSE06": 603, "PBEsol": 578, "RPBE": 599}, "methods'_range_as_%_of_their_mean": 4.8}], "light_atoms_in_r²SCAN": [{"atom": "H#2", "neighbours_Å": {"H#1": 0.744}, "principal_axes": [{"axis": "-0.03 1.00 0.00", "force_constant_eV/Å²": 34.0, "own_wavenumber_cm⁻¹": 3030}, {"axis": "-0.69 -0.02 -0.72", "force_constant_eV/Å²": 1.3, "own_wavenumber_cm⁻¹": 593}, {"axis": "0.72 0.02 -0.69", "force_constant_eV/Å²": 0.45, "own_wavenumber_cm⁻¹": 348}], "harmonic_zero_point_energy_saved_by_D_meV": 57}, {"atom": "H#1", "neighbours_Å": {"H#2": 0.744}, "principal_axes": [{"axis": "0.03 -1.00 0.00", "force_constant_eV/Å²": 34.0, "own_wavenumber_cm⁻¹": 3030}, {"axis": "-0.69 -0.02 0.72", "force_constant_eV/Å²": 1.32, "own_wavenumber_cm⁻¹": 597}, {"axis": "0.72 0.02 0.69", "force_constant_eV/Å²": 0.44, "own_wavenumber_cm⁻¹": 343}], "harmonic_zero_point_energy_saved_by_D_meV": 57}], "bonds_by_method_with_64_sites_and_one_k_point_Å": {"H#1–H#2": {"r²SCAN": 0.744, "HSE06": 0.748, "PBEsol": 0.773, "RPBE": 0.749}}, "host_crystal": {"primitive_cell_Å": ["2.8333 -2.8333 0.0000", "-2.8333 0.0000 -2.8333", "2.8333 2.8333 0.0000"], "supercell_matrices": {"64 sites": [[-2, 0, 2], [-2, 0, -2], [-2, -4, -2]]}}, "run_times": ["r²SCAN relaxation, force constants and local modes, in VASP, in the small cell, on a 2×2×2 k-mesh (66 atoms): 6,559 s on 32 vCPUs (AMD EPYC).", "r²SCAN relaxation and displacements, in VASP, in the small cell (66 atoms): 1,753 s on 16 vCPUs (AMD EPYC).", "HSE06 relaxation and displacements, in VASP, in the small cell (66 atoms): 2,070 s on 32 vCPUs (AMD EPYC).", "PBEsol relaxation and displacements, in VASP, in the small cell (66 atoms): 1,034 s on 16 vCPUs (Intel Xeon).", "RPBE relaxation and displacements, in VASP, in the small cell (66 atoms): 510 s on 16 vCPUs (AMD EPYC).", "r²SCAN single point at another spin, in VASP, in the small cell (66 atoms): 189 s on 32 vCPUs (Intel Xeon)."]}